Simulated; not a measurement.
{"formula": "Zr2Rh3Cu", "space_group": "P-3m1", "property": "orbital make-up of the electronic states", "method": {"name": "r²SCAN, with Löwdin's projections of the states", "program": "our DFT code", "known_error": "In our tests on 61 crystals, our DFT code and VASP agreed within 0.05 eV on a centre and 1 point on a share nine times in ten, but another choice of orbitals often changes a share by 10 to 60% of itself, and typically moves a centre by 0.1 eV, or by 0.3 for an early metal's d and 0.7 for a metal's p."}, "notes": ["Our DFT code projects the states on free atoms' orbitals, made orthogonal by Löwdin's method, and our own script averages over energy, so counts and shares are approximate.", "A shell's centre is the mean energy of the middle 80% of its filled states, over all its element's atoms, and its marks are the means around their 10% and 90% points. Its count includes its share of the bonds, so a formally empty shell has one too.", "Energies are from the Fermi level, and states are counted down to −12 eV, or −17 for Zr 4d. A shell may have gaps between its marks, so its centre is a mean and needn't be a level. Weight in a distant band can pull a mark far out, and the centre too.", "Densities of states are of both spins, and are converged to about 5%, except beside narrow peaks and in dips. Those at the Fermi level are averaged over about 0.1 eV, so beside a steep edge they take in its tail.", "The rest of the states lies in shells that aren't named, such as most elements' outer s, or in no orbital, as between the atoms. Most metals' empty p shells aren't projected on, so their neighbours' counts and shares take in part of that weight."], "structure": {"cell": {"a": 4.499, "c": 5.426}, "sites": [["Zr", "2d", "1/3", "2/3", 0.2007], ["Rh", "1a", 0, 0, 0], ["Rh", "2d", "1/3", "2/3", 0.6933], ["Cu", "1b", 0, 0, 0.5]], "relaxed_in": "r²SCAN", "starting_structure": "a guess, made by putting other elements into another crystal's structure, and relaxing or resizing it with learned potentials"}, "values": {"filled_shells": {"Zr 4d": {"electrons_per_atom": 2.9, "centre_eV": -3.37, "lower_mark_eV": -5.1, "upper_mark_eV": -0.9}, "Rh 4d": {"electrons_per_atom": 8.4, "centre_eV": -3.18, "lower_mark_eV": -4.8, "upper_mark_eV": -1.6}, "Cu 3d": {"electrons_per_atom": 9.7, "centre_eV": -2.79, "lower_mark_eV": -4.1, "upper_mark_eV": -1.7}}, "states_at_the_fermi_level_per_eV_per_atom": 0.32, "mean_states_per_eV_per_atom_in_ranges_from_the_fermi_level": {"−1.5 to 0 eV": 0.49, "−0.3 to 0 eV": 0.23, "0 to 0.3 eV": 0.53, "0 to 1.5 eV": 0.76}, "shares_at_the_fermi_level_percent": {"Rh 4d": 39, "Zr 4d": 37, "Cu 3d": 3, "the rest": 21}, "states_at_the_fermi_level_per_eV_per_atom_of_its_element": {"Zr 4d": 0.35, "Rh 4d": 0.25, "Cu 3d": 0.052}}, "ground_state": {"method": "r²SCAN", "program": "our DFT code", "energy_above_hull_meV_per_atom": 0, "magnetic_order": "none"}, "notes_on_the_results": {"notes": ["Within 1.5 eV of the Fermi level the density of states, per eV and atom and averaged over about 0.1 eV, is highest (1.10) at the lower end of that range. Within 1.5 eV of the Fermi level it is lowest (0.22) at −0.20 eV."]}, "run_times": {"this_property": ["Our DFT code, r²SCAN single point with density of states (6 atoms, 567 k-points, 3,468-point k-mesh for the density of states): 14 s on 16 vCPUs (AMD EPYC)."]}}